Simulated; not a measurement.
{"film": "amorphous InGaZnO₄ of low density (5.53 g/cm³)", "defect": "one H in an oxygen vacancy", "series": "Single H atoms in oxygen vacancies in amorphous InGaZnO₄ of low density (5.53 g/cm³), from site to site", "method": "Plane-wave PAW DFT in our DFT code, at the one k-point (¼, ¼, ¼) and at the film's own fixed lattice. r²SCAN found the structures, with the middle of a smooth cutoff at 330 eV in the searches and then at 540 eV. HSE06, DD-PBE0 and HISS are single points at those structures, at 510 eV. DD-PBE0 has 1/ε∞ = 0.292 of exact exchange, by the film's calculated ε∞, and HISS is a double range-separated hybrid. An even number of electrons was relaxed without spin, and then tested for a lower magnetic state in r²SCAN, but in the hybrids only at saddles with a narrow gap. \"HSE06, relaxed\" is no single point, but has each structure converged again in HSE06. At each charge DFT relaxed starting structures about the site, and for a full shell that stayed there a learned potential proposed more. The lowest form at the site was taken, which needn't be the lowest in the cell. Where hops were searched, it then settled, step by step, into any lower minimum that it reaches with its electrons kept, either over less than 0.2 eV or, if that minimum is no hop away, by a way no higher than its lowest hop. Values are for the settled form unless they say otherwise. Only forms with the H on metal were searched, and a hydroxyl beside trapped electrons may lie lower. Further electrons count as the defect's if a metal within 4.2 Å of the H has a good share of them, so their trap may be a new bond beside it. Some starts at −1 moved metals or an O by 1 to 3 Å to make room for one, and how fast such a form arises is unknown. The learned potential followed up only the first round of those starts, and only where that gave a new or lower form. A hop moves an O or H by over 1.5 Å to another site, or changes what an H is bonded to. It keeps any trapped electrons at every minimum and saddle on its way, and in r²SCAN has a barrier back of at least 0.15 eV. Its barrier is r²SCAN's highest saddle over the start, with no zero-point energy or correction for images. Where it has several, those within 0.1 eV of that one were tested too, and some lower ones, as where its prefactor is large. Its rate adds the waiting time over any of them that lengthens the wait by a quarter or more in some method. An untested one may still be the slowest. A rate is along that one way, and counts no time in any minimum but the start. A hop's end may fall further. A single hop may be undone, so these aren't the activation energies of diffusion. Climbing-image nudged elastic bands (NEBs) ran towards the likeliest neighbouring minima. A saddle was sought at each hump, and any that converged was relaxed down both sides, until saddles, or NEBs with no hump, joined the two ends, or a few rounds had run. The lowest hops found are given, with each sort of end in turn. Rates are from harmonic transition-state theory with quantum modes and no thermal expansion, times Skodje and Truhlar's tunnelling factor for a parabolic barrier. A prefactor is one saddle's rate divided by exp(−barrier/kT), so it includes the zero-point energy, which the barrier leaves out. Every method's rate has r²SCAN's prefactor, in which any other mode within 15 cm⁻¹ of zero counts as 15. The modes are the whole cell's, at the lower cutoff. Structures and charges are r²SCAN's. In, Ga and Zn count as bonded to O within 2.65, 2.35 and 2.5 Å, and to H within 2.45, 2.2 and 2.25. A bond to O is broken or made if it passes that by 0.15 Å on both sides. Coordinates are in Å from the O, the vacant site, the H or the middle of two H.", "film's_making": "The film is modelled by 8 cubic, periodic and stoichiometric cells of 168 atoms, with no surface and no hydrogen of their own. A learned potential cooled each from a melt, at 10 K/ps from 1,900 to 700 K, in a swollen box that it then released, which left it less dense, with wider voids. r²SCAN relaxed the cells to zero pressure, though a cube keeps a shear stress of about 1 GPa, and aged them: it put a vacancy (neutral, and +2) or a proton at each O, or a hydride beside each metal atom, relaxed, undid that and relaxed again, and kept any form that was over 0.04 eV lower with no O–O or metal–metal bond. A wider search can still find lower ones. A sputtered or ALD film isn't made so, and its structure may differ.", "known_errors": "At 34 sites r²SCAN's search was repeated with twice the effort and another seed. Of their 50 lowest barriers, 37 stayed within 0.05 eV. The rest moved by a median of 24%, and three several-fold, mostly as the defect began in another form. At the full cutoff and with opposite finite differences, 12 hops' r²SCAN prefactors moved by 0.08 of a decade (root mean square; 20%), but the harmonic approximation itself wasn't tested. Converged again in cells eight times as large, in r²SCAN at the lower cutoff, 61 barriers moved by 0.10 eV (root mean square; 12% of their mean), and most where the defect rearranges the film widely. Nine more had saddles whose filled level lay over r²SCAN's conduction edge or within 0.3 eV of it, and at least four of those ionised. Even with their electrons kept at the defect, the nine fell by 25% on average (17% in HSE06 at those structures), and two by over 75%. At the same structures, 31 r²SCAN barriers differed in VASP by 0.05 eV (root mean square; 6%). Against the RPA at the same structures, 36 barriers of defects with H were on average 12% lower in r²SCAN, and 7 to 8% in HSE06 and DD-PBE0, while HISS's scattered by 12%. For 24 of bare vacancies, the root mean square difference was 5% in HSE06 and DD-PBE0, 10% in r²SCAN and 14% in HISS.", "lab_check": "We found no measured barrier or rate that is known to be this defect's, so these values are unchecked. Models of films' anneals and transistors' drift that were built on like calculations have missed their tests against measurements.", "cell": {"atoms": "In24 Ga24 Zn24 O96", "side_Å": 13.13, "film's_density_g/cm³": 5.53}, "site": "cell 3, site 93 (InZn2), an O that was chosen at random, apart from its cell's others", "charges": [{"charge": "+1", "start": {"vacant_O_site_in_the_perfect_film": {"its_metals_(and_how_many_O_each_has)": "Zn at 1.84 Å (4 O), Zn at 1.87 Å (4 O), In at 2.11 Å (5 O)", "Bader_charge_e": -1.27, "electron's_potential_energy_over_the_mean_at_O_eV": 0.32}, "hydrogen_is": "H on metal", "hydrogen": [{"nearest_O_Å": 2.673, "its_metals": "Zn at 1.66 Å (3 O), Zn at 1.68 Å (3 O)", "Bader_charge_e": -0.38}]}, "search": "54 relaxations at neighbouring places, 31 NEBs and 33 saddles", "hops": [{"hop": "from H on metal to a hydroxyl", "saddles_on_the_way": 1, "H_moves_Å": [2.01], "film's_change": {"furthest_move": "O by 1.05 Å", "move_over_0.5_Å": "1 O and 1 Zn", "bonds_broken": "1 In–O and 2 Zn–O", "bonds_made": "1 Zn–O"}, "saddle": {"its_unstable_mode_moves_most": "H", "hydrogen": [{"nearest_O_Å": 1.399, "next_O_Å": 2.83, "between_those_O_Å": 3.16, "nearest_O's_metals": "Ga at 1.94 Å (4 O), Zn at 2.10 Å (4 O), In at 2.25 Å (6 O)", "its_metals": "Zn at 1.93 Å (3 O), Zn at 2.04 Å (3 O)", "Bader_charge_e": 0.08}], "atoms_within_3.5_Å_of_the_moving_H_xyz": "H 0.00 0.00 0.00; O 0.41 1.12 -0.73; Zn -1.49 -1.22 -0.03; Zn 0.78 -1.61 0.99; Zn 2.30 0.22 -0.96; O -1.57 -0.86 -2.19; O 2.69 -0.66 0.74; In 0.02 0.60 -2.89; O -3.16 -0.11 0.07; O 1.70 -0.86 -2.54; Ga 0.66 2.99 -1.18", "imaginary_wavenumber_cm⁻¹": 1336}, "end": {"hydrogen_is": "a hydroxyl", "hydrogen": [{"nearest_O_Å": 0.969, "next_O_Å": 3.22, "between_those_O_Å": 3.33, "nearest_O's_metals": "Ga at 1.94 Å (4 O), Zn at 2.22 Å (4 O), In at 2.37 Å (6 O)", "Bader_charge_e": 0.58}], "trapped_electrons": {"of_the_highest_filled_level": "Zn with 3 O has 21% (and gains 0.51 e), Zn with 3 O has 21% (and gains 0.55 e)", "closest_of_those_metals": "Zn–Zn at 2.46 Å, against 3.12 in the perfect film"}}, "end_over_the_start_eV": {"r²SCAN": 0.22, "HSE06": 0.17, "DD-PBE0": 0.2, "HISS": 0.27, "HSE06, relaxed": 0.17}, "barrier_eV": {"r²SCAN": 1.05, "HSE06": 1.1, "DD-PBE0": 1.17, "HISS": 1.3, "HSE06, relaxed": 1.11}, "barrier's_range_across_methods": {"eV": 0.25, "percent_of_their_mean": 22}, "repeats": [{"method": "Exact exchange with RPA correlation in our DFT code, on r²SCAN's orbitals, with a screening cutoff of 200 eV and at the same k-point and structures. The program warns of so coarse a mesh, but in one InGaZnO₄ cell a 2×2×2 one moved a level and two barriers by under 0.01 eV (about 1% of a barrier).", "barrier_eV": 1.28}], "zero-point_change_eV": -0.1, "rates": {"100 °C": {"prefactor_THz": 940.0, "log10_of_the_rate_per_second": {"r²SCAN": 0.8, "HSE06": 0.1, "DD-PBE0": -0.8, "HISS": -2.6, "HSE06, relaxed": 0.0}, "range_in_decades": 3.4, "H's_rate_over_D's": 5.3}, "250 °C": {"prefactor_THz": 220.0, "log10_of_the_rate_per_second": {"r²SCAN": 4.2, "HSE06": 3.7, "DD-PBE0": 3.1, "HISS": 1.8, "HSE06, relaxed": 3.7}, "range_in_decades": 2.4, "H's_rate_over_D's": 2.5}, "400 °C": {"prefactor_THz": 130.0, "log10_of_the_rate_per_second": {"r²SCAN": 6.3, "HSE06": 5.9, "DD-PBE0": 5.4, "HISS": 4.4, "HSE06, relaxed": 5.8}, "range_in_decades": 1.9, "H's_rate_over_D's": 2.0}}}, {"hop": "from H on metal to a hydroxyl", "saddles_on_the_way": 2, "H_moves_Å": [1.92], "film's_change": {"furthest_move": "Zn by 1.44 Å", "move_over_0.5_Å": "1 Zn and 3 O", "bonds_broken": "2 In–O and 2 Zn–O", "bonds_made": "1 Zn–O"}, "saddle": {"its_unstable_mode_moves_most": "H", "hydrogen": [{"nearest_O_Å": 1.405, "next_O_Å": 2.77, "between_those_O_Å": 2.7, "nearest_O's_metals": "Ga at 1.95 Å (4 O), Zn at 1.97 Å (4 O), In at 2.14 Å (5 O)", "its_metals": "Zn at 1.84 Å (3 O), Zn at 1.93 Å (2 O)", "Bader_charge_e": 0.06}], "atoms_within_3.5_Å_of_the_moving_H_xyz": "H 0.00 0.00 0.00; O 0.01 -0.73 1.20; Zn 1.21 -0.50 -1.29; Zn -0.49 1.33 -1.30; Zn -0.82 0.59 2.41; Ga 1.77 -1.55 1.39; O 1.74 -2.12 -0.33; In -1.66 -2.07 1.33; O -2.14 -2.12 -0.70; O -1.70 2.06 1.61; O 2.83 0.83 -1.16; O -2.33 1.82 -1.49; O 0.63 -1.54 -2.87; O 2.75 -0.10 1.92", "imaginary_wavenumber_cm⁻¹": 1249}, "end": {"hydrogen_is": "a hydroxyl", "hydrogen": [{"nearest_O_Å": 0.988, "next_O_Å": 2.51, "between_those_O_Å": 2.69, "nearest_O's_metals": "Zn at 2.02 Å (4 O), Ga at 2.06 Å (4 O), In at 2.20 Å (5 O)", "Bader_charge_e": 0.53}], "trapped_electrons": {"of_the_highest_filled_level": "Zn with 2 O has 24% (and gains 0.57 e), Zn with 3 O has 18% (and gains 0.48 e)", "closest_of_those_metals": "Zn–Zn at 2.40 Å, against 3.12 in the perfect film"}}, "end_over_the_start_eV": {"r²SCAN": 0.53, "HSE06": 0.37, "DD-PBE0": 0.36, "HISS": 0.3}, "barrier_eV": {"r²SCAN": 1.1, "HSE06": 1.03, "DD-PBE0": 1.05, "HISS": 1.03, "HSE06, relaxed": 1.03}, "barrier's_range_across_methods": {"eV": 0.07, "percent_of_their_mean": 7}, "zero-point_change_eV": -0.03, "rates": {"100 °C": {"prefactor_THz": 52.0, "log10_of_the_rate_per_second": {"r²SCAN": -1.2, "HSE06": -0.2, "DD-PBE0": -0.4, "HISS": -0.3, "HSE06, relaxed": -0.2}, "range_in_decades": 0.9, "H's_rate_over_D's": 4.0}, "250 °C": {"prefactor_THz": 21.0, "log10_of_the_rate_per_second": {"r²SCAN": 2.7, "HSE06": 3.4, "DD-PBE0": 3.2, "HISS": 3.4, "HSE06, relaxed": 3.4}, "range_in_decades": 0.7, "H's_rate_over_D's": 2.3}, "400 °C": {"prefactor_THz": 15.0, "log10_of_the_rate_per_second": {"r²SCAN": 4.9, "HSE06": 5.4, "DD-PBE0": 5.3, "HISS": 5.4, "HSE06, relaxed": 5.4}, "range_in_decades": 0.5, "H's_rate_over_D's": 1.9}}, "notes": ["At the end, relaxing in HSE06 led to another structure, with a move of 0.6 Å, so that has no value."]}, {"hop": "H moves among the metals", "saddles_on_the_way": 1, "H_moves_Å": [2.74], "film's_change": {"furthest_move": "Zn by 1.23 Å", "move_over_0.5_Å": "2 Zn", "bonds_broken": "1 Zn–O", "bonds_made": "1 Zn–O"}, "saddle": {"its_unstable_mode_moves_most": "H", "hydrogen": [{"nearest_O_Å": 2.464, "its_metals": "Zn at 1.70 Å (3 O), Zn at 2.13 Å (4 O), Zn at 2.21 Å (4 O)", "Bader_charge_e": -0.44}], "atoms_within_3.5_Å_of_the_moving_H_xyz": "H 0.00 0.00 0.00; Zn -0.92 -0.29 1.40; Zn 0.27 -1.73 -1.21; Zn 2.14 0.12 0.52; O 1.93 -0.47 -1.46; O -0.79 -2.19 0.90; O 1.94 -1.50 1.63; O -2.62 0.62 1.31; O 1.98 1.90 1.34; O -0.45 1.49 -2.89; Ga 0.90 -2.96 1.17; Zn 1.35 0.62 -2.99; O -0.41 -0.31 3.35", "imaginary_wavenumber_cm⁻¹": 230}, "end": {"hydrogen_is": "H on metal", "hydrogen": [{"nearest_O_Å": 2.612, "its_metals": "Zn at 1.63 Å (3 O), Zn at 1.80 Å (4 O)", "Bader_charge_e": -0.42}]}, "end_over_the_start_eV": {"r²SCAN": 1.12, "HSE06": 1.18, "DD-PBE0": 1.21, "HISS": 1.34}, "barrier_eV": {"r²SCAN": 1.39, "HSE06": 1.4, "DD-PBE0": 1.44, "HISS": 1.58, "HSE06, relaxed": 1.36}, "barrier's_range_across_methods": {"eV": 0.22, "percent_of_their_mean": 15}, "zero-point_change_eV": -0.09, "rates": {"100 °C": {"prefactor_THz": 150.0, "log10_of_the_rate_per_second": {"r²SCAN": -4.5, "HSE06": -4.7, "DD-PBE0": -5.2, "HISS": -7.1, "HSE06, relaxed": -4.1}, "range_in_decades": 3.0, "H's_rate_over_D's": 1.6}, "250 °C": {"prefactor_THz": 95.0, "log10_of_the_rate_per_second": {"r²SCAN": 0.6, "HSE06": 0.5, "DD-PBE0": 0.2, "HISS": -1.2, "HSE06, relaxed": 0.9}, "range_in_decades": 2.1, "H's_rate_over_D's": 1.4}, "400 °C": {"prefactor_THz": 77.0, "log10_of_the_rate_per_second": {"r²SCAN": 3.5, "HSE06": 3.4, "DD-PBE0": 3.1, "HISS": 2.1, "HSE06, relaxed": 3.7}, "range_in_decades": 1.7, "H's_rate_over_D's": 1.3}}, "notes": ["At the end, relaxing in HSE06 led to another structure, with a move of 1.1 Å, so that has no value."]}]}], "note_on_the_runs": "A run of rough relaxations has up to four, with the time of all and the steps of the longest.", "run_times": ["rough r²SCAN relaxations of a search, in our DFT code, 18 runs (168 atoms): 338 to 599 s each on 8 vCPUs (AMD EPYC).", "rough r²SCAN bands, with their saddles and descents, in our DFT code, 31 runs (168 atoms): 105 to 1,665 s each on 8 vCPUs (AMD EPYC).", "r²SCAN saddle search and single point, in our DFT code, 3 runs (168 atoms): 302 to 353 s each on 8 vCPUs (AMD EPYC).", "single points in HSE06, DD-PBE0, HISS, with the search for lower states, in our DFT code, 6 runs (168 atoms): 41 to 65 s each on one H200.", "HSE06 saddle search and single point, in our DFT code, 3 runs (168 atoms): 32 to 81 s each on one H200.", "r²SCAN relaxation and single point, in our DFT code, 3 runs (168 atoms): 221 to 301 s each on 8 vCPUs (AMD EPYC).", "HSE06 relaxation and single point, in our DFT code, 3 runs (168 atoms): 30 to 31 s each on one H200.", "the whole cell's rough r²SCAN force constants, by finite differences, in our DFT code, 4 runs (168 atoms): 170 to 206 s each on one H200.", "single point with r²SCAN, then the RPA, in our DFT code, 2 runs (168 atoms): 98 to 106 s each on one H200."]}